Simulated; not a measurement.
{"material": "amorphous Al₆₉Sr₂₅Si₆ oxide", "family": "silicate, aluminate and oxynitride glasses", "design": {"Al": 69, "Mg": 0, "Sr": 25, "La": 0, "Y": 0, "Sc": 0, "Ta": 0, "Ti": 0, "nitrogen": 0}, "nominal_atomic_percent": {"Al": 28.69, "Sr": 10.39, "Si": 2.5, "O": 58.42}, "method": "One small cell of this glass, which a learned potential quenched from the melt. r²SCAN in the DFT code relaxed the atoms without spin, in a cell whose volume the potential had set, and HSE06 was run on the result. A gap lies between a cell's highest filled and lowest empty levels at Γ, so tail and defect states count. The formation energy is from the elements' crystals and O₂ and N₂ molecules, with no correction. The quench is many orders of magnitude faster than any real melt's, and the glass has no hydrogen or pores, so a deposited film may be denser or lighter. This composition may crystallise or unmix when it is really melted.", "check_against_measurements": "None of these values has been checked against measurements.", "atoms_in_the_cell": {"Al": 22, "O": 45, "Si": 2, "Sr": 8}, "shows_crystalline_order": false, "formation_energy_ev_per_atom": -3.19, "r2scan_gap_ev": 3.871, "hse06_gap_ev": 4.918, "relaxation": {"converged": true, "steps": 5, "energy_change_ev": -0.06, "largest_force_left_ev_per_angstrom": 0.05}, "structure_from_the_learned_potential": {"cubic_cell_side_angstrom": 10.182, "positions_angstrom": {"Al": [[8.108, 1.089, 9.89], [6.33, 9.33, 4.108], [4.991, 7.55, 2.622], [9.732, 4.497, 6.636], [6.616, 8.462, 7.062], [2.269, 3.508, 3.263], [2.162, 8.34, 2.008], [0.921, 6.481, 4.404], [2.409, 5.352, 6.917], [9.893, 3.697, 3.648], [8.91, 8.725, 4.736], [8.123, 6.065, 8.669], [6.387, 3.854, 9.839], [1.413, 2.446, 8.327], [4.627, 1.943, 4.947], [0.803, 1.347, 1.314], [4.419, 0.183, 7.583], [2.35, 8.15, 8.076], [10.164, 7.816, 10.042], [7.902, 9.473, 1.746], [0.01, 9.973, 7.619], [3.875, 7.52, 5.624]], "O": [[1.318, 7.334, 0.873], [1.829, 10.126, 1.833], [3.922, 0.658, 6.01], [6.536, 8.411, 2.475], [3.882, 8.174, 1.465], [6.85, 0.351, 0.776], [4.789, 8.219, 4.248], [5.236, 2.962, 6.413], [4.254, 1.682, 8.593], [7.378, 2.563, 9.277], [3.352, 4.241, 2.105], [7.047, 5.454, 9.945], [1.251, 1.006, 7.401], [8.831, 0.441, 8.449], [5.459, 5.857, 2.495], [5.207, 7.42, 6.812], [3.056, 2.364, 4.257], [7.271, 8.507, 5.41], [5.685, 3.45, 1.227], [0.838, 5.674, 6.106], [0.716, 8.658, 8.623], [0.823, 2.537, 2.72], [9.622, 6.223, 9.543], [3.554, 5.764, 5.647], [7.379, 7.588, 8.321], [9.262, 1.066, 1.066], [2.006, 7.692, 3.667], [9.5, 7.187, 4.158], [2.502, 8.325, 6.346], [8.903, 8.388, 0.892], [0.295, 3.741, 8.021], [5.863, 0.843, 4.201], [9.81, 9.589, 5.938], [1.543, 2.225, 10.101], [6.142, 10.077, 7.472], [1.1, 4.849, 3.624], [8.265, 9.855, 3.473], [2.802, 3.622, 7.582], [8.162, 5.121, 7.157], [3.671, 9.17, 8.712], [9.379, 3.359, 5.302], [8.573, 4.124, 2.677], [5.427, 3.562, 3.827], [2.595, 6.384, 8.373], [5.069, 4.244, 8.699]], "Si": [[4.953, 4.281, 2.438], [4.366, 3.092, 7.803]], "Sr": [[7.649, 1.813, 6.859], [4.168, 0.4, 0.568], [1.863, 0.178, 4.969], [1.401, 4.969, 0.06], [4.993, 6.882, 9.271], [6.069, 5.235, 5.664], [8.105, 6.266, 1.9], [7.314, 2.131, 2.678]]}}, "structure_relaxed_by_dft": {"cubic_cell_side_angstrom": 10.182, "positions_angstrom": {"Al": [[8.102, 1.088, 9.897], [6.336, 9.332, 4.098], [4.976, 7.553, 2.636], [9.756, 4.467, 6.661], [6.617, 8.469, 7.063], [2.26, 3.517, 3.272], [2.137, 8.34, 2.01], [0.923, 6.497, 4.419], [2.432, 5.35, 6.91], [9.892, 3.705, 3.666], [8.906, 8.724, 4.747], [8.138, 6.062, 8.646], [6.39, 3.866, 9.824], [1.435, 2.426, 8.336], [4.62, 1.941, 4.935], [0.803, 1.361, 1.314], [4.404, 0.177, 7.575], [2.331, 8.149, 8.064], [10.16, 7.804, 10.033], [7.892, 9.455, 1.74], [0.014, 9.976, 7.621], [3.876, 7.527, 5.641]], "O": [[1.314, 7.325, 0.867], [1.813, 10.125, 1.817], [3.924, 0.653, 5.998], [6.535, 8.389, 2.473], [3.87, 8.199, 1.483], [6.843, 0.353, 0.787], [4.796, 8.206, 4.265], [5.249, 2.955, 6.403], [4.256, 1.689, 8.577], [7.373, 2.564, 9.279], [3.356, 4.226, 2.11], [7.046, 5.468, 9.93], [1.275, 0.989, 7.411], [8.838, 0.454, 8.454], [5.438, 5.854, 2.516], [5.202, 7.428, 6.836], [3.046, 2.376, 4.27], [7.263, 8.527, 5.414], [5.703, 3.479, 1.224], [0.849, 5.657, 6.118], [0.702, 8.65, 8.617], [0.822, 2.547, 2.72], [9.636, 6.209, 9.522], [3.569, 5.764, 5.635], [7.408, 7.594, 8.304], [9.266, 1.086, 1.062], [1.992, 7.699, 3.661], [9.49, 7.178, 4.171], [2.491, 8.323, 6.338], [8.894, 8.378, 0.877], [0.31, 3.728, 8.066], [5.841, 0.842, 4.16], [9.804, 9.595, 5.945], [1.585, 2.214, 10.11], [6.129, 10.078, 7.489], [1.096, 4.861, 3.633], [8.25, 9.848, 3.468], [2.81, 3.616, 7.552], [8.174, 5.09, 7.155], [3.651, 9.17, 8.708], [9.423, 3.329, 5.324], [8.552, 4.126, 2.723], [5.429, 3.542, 3.813], [2.617, 6.384, 8.365], [5.078, 4.252, 8.671]], "Si": [[4.954, 4.276, 2.442], [4.37, 3.095, 7.785]], "Sr": [[7.646, 1.808, 6.874], [4.103, 0.432, 0.571], [1.849, 0.203, 4.974], [1.405, 4.965, 0.032], [5.01, 6.93, 9.279], [6.082, 5.243, 5.645], [8.112, 6.254, 1.917], [7.311, 2.127, 2.656]]}}, "run_times": ["a learned potential's quench at 7 K/ps in LAMMPS, 4 melts to a run, 4 runs (397 to 399 atoms): 2,325 to 3,598 s each on 4 vCPUs (AMD EPYC, Intel Xeon).", "a learned potential's quench of 6 small cells in LAMMPS (77 atoms): 228 s on 4 vCPUs (AMD EPYC).", "r²SCAN relaxation, 6 runs (77 to 82 atoms): 25 to 103 s each on 16 vCPUs (AMD EPYC, Intel Xeon).", "r²SCAN single point, 6 runs (77 to 82 atoms): 7 to 16 s each on 16 vCPUs (AMD EPYC, Intel Xeon).", "HSE06 single point, 6 runs (77 to 82 atoms): 13 to 70 s each on 16 vCPUs (AMD EPYC, Intel Xeon)."]}